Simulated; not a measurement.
{"series": "Clusters of 3 atoms on Si(100)-(2×1), with one Cl on each dimer atom", "what_changes": "the metal", "about": "These values are gathered from the members' own records, and the series may have further members that aren't given here. A pair of members is compared in the methods that have both. The methods disagree on it if two put it in opposite orders, each by more than any stated margin, and it's otherwise too close to tell if one is within that margin. Signs are counted likewise. A percentage is null where the mean size is within the margin. Agreement between methods doesn't show that they're right.", "quantities": [{"quantity": "binding per atom, against lone adatoms, in eV", "methods_and_checks": ["Slab DFT in our DFT code, on the lowest flat and heaped clusters that a search with learned potentials and DFT found. Each semilocal method relaxed those, and any hybrid's or VASP's values are single points. A positive binding is a gain. One that breaks or much stretches a bond of the slab counts as reacted, and is used only where no other was found, or where most clusters react. A cluster is heaped if an atom sits on top of others, or stands over 1.2 Å above one and clearly further from the slab, so an upright one counts. Any other is called flat, and can be tilted, puckered or even three-dimensional. Either may be a saddle. This method missed our own marks against measurements. In r²SCAN+rVV10, dimers' binding on metals had a median error of 47% (0.09 eV; always guessing the measured median gives 34%), too strong in 6 of 14, with the right sign in 10 of 11 changes over 0.1 eV. Lone atoms' binding, nearly all on metals, had a median error of 26% (0.53 eV; always guessing the measured median gives 15%), too strong in 21 of 26, with the right sign in 48 of 62 changes over 0.1 eV. Whether the flat cluster of six is the lower gave the observed wetting in 50 of 59 pairs, and wrongly said 'wets' in 9 and 'does not wet' in 0, while guessing that metals alone are wetted gets 50. No nitride, silica or passivated face was among these. The search can miss a form's lowest cluster, and the slab, its mesh or a sheet's cell can be too small. A search of twice the effort from another seed, on 25 random pairs whose surface mostly stays intact, ended over 0.1 eV lower for 8 of 129 structures and as much higher for 1 (by at most 1.2 eV, or 11% of that one's binding against free atoms). It found 6 forms that the first hadn't, and missed 3. With a denser mesh (and a metal one layer thicker) or a wider sheet, the binding per atom of 12 clusters of four against free atoms moved by at most 0.09 eV (2%). Heaped less flat moved by at most 0.11 eV (10% of its mean size), but for one case whose new search missed the lowest heap, by 2.0 eV."], "members": [{"member": "Co", "note": "The cluster that the energies use lies wholly beneath the slab's top layer, so they say nothing of how the metal binds to this surface or wets it. In HSE06+D3(BJ) a structure is from another search. The surface reacts, and a lower structure may well have been missed.", "r²SCAN+rVV10": 0.51, "PBEsol": 0.36, "rev-vdW-DF2": 0.39}, {"member": "Cu", "note": "In r²SCAN+rVV10 the lone adatom has sunk into the surface, while 2 of the 3 atoms of the cluster that the energies use lie over 1.5 Å higher. So its bindings against lone adatoms include the cost of bringing those up, and don't say how atoms bind when they meet on top of the surface. Its flat form's atoms differ in height by 1.7 Å, so that form isn't a level layer. A reacted structure lies 0.9 eV lower in r²SCAN+rVV10. Its own record lists doubts.", "r²SCAN+rVV10": 0.42, "PBEsol": 0.3, "rev-vdW-DF2": 0.46}, {"member": "Ir", "note": "The cluster that the energies use lies wholly beneath the slab's top layer, so they say nothing of how the metal binds to this surface or wets it. The surface reacts, and a lower structure may well have been missed.", "r²SCAN+rVV10": 0.88, "PBEsol": 0.82, "rev-vdW-DF2": 0.87}, {"member": "Mo", "note": "In r²SCAN+rVV10 the lone adatom has sunk into the surface, while 3 of the 3 atoms of the cluster that the energies use lie over 1.5 Å higher. So its bindings against lone adatoms include the cost of bringing those up, and don't say how atoms bind when they meet on top of the surface. In rev-vdW-DF2 its lone adatom is another, from a wider search. The surface reacts, and a lower structure may well have been missed.", "r²SCAN+rVV10": 1.32, "PBEsol": 1.0, "rev-vdW-DF2": 1.26}, {"member": "Rh", "note": "The cluster that the energies use lies wholly beneath the slab's top layer, so they say nothing of how the metal binds to this surface or wets it. The surface reacts, and a lower structure may well have been missed.", "r²SCAN+rVV10": 0.54, "PBEsol": 0.51, "rev-vdW-DF2": 0.58}, {"member": "Ru", "note": "The surface reacts, and a lower structure may well have been missed.", "r²SCAN+rVV10": 0.56, "PBEsol": 0.62, "rev-vdW-DF2": 0.73}, {"member": "W", "note": "In r²SCAN+rVV10 the lone adatom has sunk into the surface, while 3 of the 3 atoms of the cluster that the energies use lie over 1.5 Å higher. So its bindings against lone adatoms include the cost of bringing those up, and don't say how atoms bind when they meet on top of the surface. The surface reacts, and a lower structure may well have been missed.", "r²SCAN+rVV10": 1.16, "PBEsol": 0.89, "rev-vdW-DF2": 1.29}], "agreement": {"margin": 0.04, "all methods": {"on_each_member's_sign": {"agree": 7, "disagree": 0}, "on_each_pair's_order": {"agree": 17, "disagree": 1, "too_close_to_tell": 3}}, "PBEsol against r²SCAN+rVV10": {"on_each_member's_sign": {"agree": 7, "disagree": 0}, "on_each_pair's_order": {"agree": 19, "disagree": 0, "too_close_to_tell": 2}, "mean_difference": -0.127, "mean_absolute_difference_as_percent_of_the_mean_size": 18.7, "mean_absolute_difference_in_changes_between_members_as_percent_of_their_mean_size": 39.4}, "rev-vdW-DF2 against r²SCAN+rVV10": {"on_each_member's_sign": {"agree": 7, "disagree": 0}, "on_each_pair's_order": {"agree": 17, "disagree": 1, "too_close_to_tell": 3}, "mean_difference": 0.0271, "mean_absolute_difference_as_percent_of_the_mean_size": 10.6, "mean_absolute_difference_in_changes_between_members_as_percent_of_their_mean_size": 30.0}}}, {"quantity": "energy per atom over the bulk metal, in eV", "methods_and_checks": ["Slab DFT in our DFT code, on the lowest flat and heaped clusters that a search with learned potentials and DFT found. Each semilocal method relaxed those, and any hybrid's or VASP's values are single points. A positive binding is a gain. One that breaks or much stretches a bond of the slab counts as reacted, and is used only where no other was found, or where most clusters react. A cluster is heaped if an atom sits on top of others, or stands over 1.2 Å above one and clearly further from the slab, so an upright one counts. Any other is called flat, and can be tilted, puckered or even three-dimensional. Either may be a saddle. This method missed our own marks against measurements. In r²SCAN+rVV10, dimers' binding on metals had a median error of 47% (0.09 eV; always guessing the measured median gives 34%), too strong in 6 of 14, with the right sign in 10 of 11 changes over 0.1 eV. Lone atoms' binding, nearly all on metals, had a median error of 26% (0.53 eV; always guessing the measured median gives 15%), too strong in 21 of 26, with the right sign in 48 of 62 changes over 0.1 eV. Whether the flat cluster of six is the lower gave the observed wetting in 50 of 59 pairs, and wrongly said 'wets' in 9 and 'does not wet' in 0, while guessing that metals alone are wetted gets 50. No nitride, silica or passivated face was among these. The search can miss a form's lowest cluster, and the slab, its mesh or a sheet's cell can be too small. A search of twice the effort from another seed, on 25 random pairs whose surface mostly stays intact, ended over 0.1 eV lower for 8 of 129 structures and as much higher for 1 (by at most 1.2 eV, or 11% of that one's binding against free atoms). It found 6 forms that the first hadn't, and missed 3. With a denser mesh (and a metal one layer thicker) or a wider sheet, the binding per atom of 12 clusters of four against free atoms moved by at most 0.09 eV (2%). Heaped less flat moved by at most 0.11 eV (10% of its mean size), but for one case whose new search missed the lowest heap, by 2.0 eV."], "members": [{"member": "Co", "note": "The cluster that the energies use lies wholly beneath the slab's top layer, so they say nothing of how the metal binds to this surface or wets it. In HSE06+D3(BJ) a structure is from another search. The surface reacts, and a lower structure may well have been missed.", "r²SCAN+rVV10": 0.9, "PBEsol": 0.39, "rev-vdW-DF2": 0.74}, {"member": "Cu", "note": "Its flat form's atoms differ in height by 1.7 Å, so that form isn't a level layer. A reacted structure lies 0.9 eV lower in r²SCAN+rVV10. Its own record lists doubts.", "r²SCAN+rVV10": 1.38, "PBEsol": 1.16, "rev-vdW-DF2": 1.29}, {"member": "Ir", "note": "The cluster that the energies use lies wholly beneath the slab's top layer, so they say nothing of how the metal binds to this surface or wets it. The surface reacts, and a lower structure may well have been missed.", "r²SCAN+rVV10": 0.77, "PBEsol": 0.54, "rev-vdW-DF2": 0.79}, {"member": "Mo", "note": "In rev-vdW-DF2 its lone adatom is another, from a wider search. The surface reacts, and a lower structure may well have been missed.", "r²SCAN+rVV10": 1.65, "PBEsol": 1.57, "rev-vdW-DF2": 1.58}, {"member": "Rh", "note": "The cluster that the energies use lies wholly beneath the slab's top layer, so they say nothing of how the metal binds to this surface or wets it. The surface reacts, and a lower structure may well have been missed.", "r²SCAN+rVV10": 0.29, "PBEsol": 0.06, "rev-vdW-DF2": 0.33}, {"member": "Ru", "note": "The surface reacts, and a lower structure may well have been missed.", "r²SCAN+rVV10": 1.04, "PBEsol": 0.79, "rev-vdW-DF2": 1.09}, {"member": "W", "note": "The surface reacts, and a lower structure may well have been missed.", "r²SCAN+rVV10": 2.08, "PBEsol": 1.94, "rev-vdW-DF2": 1.94}], "agreement": {"margin": 0.04, "all methods": {"on_each_member's_sign": {"agree": 7, "disagree": 0}, "on_each_pair's_order": {"agree": 20, "disagree": 1}}, "PBEsol against r²SCAN+rVV10": {"on_each_member's_sign": {"agree": 7, "disagree": 0}, "on_each_pair's_order": {"agree": 20, "disagree": 1}, "mean_difference": -0.237, "mean_absolute_difference_as_percent_of_the_mean_size": 20.5, "mean_absolute_difference_in_changes_between_members_as_percent_of_their_mean_size": 20.0}, "rev-vdW-DF2 against r²SCAN+rVV10": {"on_each_member's_sign": {"agree": 7, "disagree": 0}, "on_each_pair's_order": {"agree": 20, "disagree": 1}, "mean_difference": -0.05, "mean_absolute_difference_as_percent_of_the_mean_size": 7.0, "mean_absolute_difference_in_changes_between_members_as_percent_of_their_mean_size": 14.5}}}]}